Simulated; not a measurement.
{"formula": "EuYF5", "space_group": "C2/c", "property": "Bader charges", "method": {"name": "r²SCAN, with Bader's analysis of the density", "program": "our DFT code", "known_error": "In our tests on over 100 crystals, our DFT code's and VASP's mean charges of an element differed by 0.01 e in the median, and by about 0.3 e at most, in perchlorates, where our DFT code's match a calculation with all the electrons."}, "notes": ["A Bader charge is not an oxidation state: in a salt it's usually smaller, and in an alloy it also counts how the atoms share the space.", "Our own script averages the atoms' charges, and gives any maximum of the density on a bond between two like atoms of a non-metal or metalloid to those atoms.", "The remaining notes are on the crystal's structure and ground state.", "r²SCAN can make the volume of a compound of divalent Eu 5% too small.", "r²SCAN puts europium's filled 4f states too high, so the real gap may be much wider than r²SCAN's.", "r²SCAN can choose the wrong magnetic order, or give one to a crystal that really has none."], "caution": "The crystal's structure or ground state is in some doubt; see the notes after the results.", "values": {"mean_charges_e": {"Eu": 1.73, "Y": 2.39, "F": -0.82}, "mean_basin_volumes_Å3": {"Eu": 17.9, "Y": 11.5, "F": 13.2}}, "structure": {"cell": {"a": 4.298, "b": 15.658, "c": 5.67, "beta": 93.07}, "sites": [["Eu", "4e", 0, 0.1759, 0.25], ["Y", "4e", 0, 0.4236, 0.25], ["F", "4e", 0, 0.8757, 0.25], ["F", "8f", 0.0094, 0.3102, 0.0008], ["F", "8f", 0.2346, 0.4617, 0.6027]], "relaxed_in": "r²SCAN", "starting_structure": "a guess, made by putting other elements into another crystal's structure, and relaxing or resizing it with learned potentials"}, "ground_state": {"method": "r²SCAN", "program": "our DFT code", "energy_above_hull_meV_per_atom": 0, "magnetic_order": "ferromagnetic", "kind_of_order_is_decided_in_this_method": false}, "notes_on_the_results": {"notes": ["The remaining notes are on the crystal's structure and ground state.", "The magnetic order is undecided, since the lowest states are too close to rank with confidence.", "The gap depends on the order: in r²SCAN and on the same k-points, another state, with opposed spins and no net moment, has a gap that is 0.09 eV wider."]}, "run_times": {"this_property": ["Our DFT code, r²SCAN single point with Bader charges (14 atoms, 240 k-points, spin-polarised): 38 s on 16 vCPUs (Intel Xeon)."]}}